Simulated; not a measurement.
{"series": "Local modes of an interstitial atom in bixbyite In₂O₃", "what_changes": "the atom, with its charge", "about": "These values are gathered from the members' own records, and the series may have further members that aren't given here. A pair of members is compared in the methods that have both. The methods disagree on it if two put it in opposite orders, each by more than any stated margin, and it's otherwise too close to tell if one is within that margin. Signs are counted likewise. A percentage is null where the mean size is within the margin. Agreement between methods doesn't show that they're right.", "quantities": [{"quantity": "the harmonic wavenumber of the highest local vibrational mode of the defect's light atoms and their neighbours, in cm⁻¹", "methods_and_checks": [{"for": ["H_i(+1)"], "about": "Plane-wave PAW DFT in VASP, by finite displacements, in cells of 64 to 224 sites. Each method relaxes the defect itself, on one fixed lattice. A mode counts as local only outside the host's phonon bands, so a defect with none may still vibrate faster than one whose mode lies in a gap between them. Another method's value is for the mode that is highest in r²SCAN, though it may not be that method's own highest. It's r²SCAN's value times their ratio, which may be from a smaller cell or fewer k-points. A small v is a vacancy. For modes of H, r²SCAN passed a check against 43 measured lines, mostly stretches, in Si, Ge, III–V and II–VI compounds and oxides. Taking the anharmonic fundamental where one is given, it was 3.3% off on average and 12% at worst, and its changes between defects in one host were 15% off, with the right sign in all 61 that were over 3%. Ten of those stretches have only a harmonic value, which was 5% too high on average. With the same anharmonic shifts, HSE06 was about 4% off (mostly too high), PBEsol 6% (mostly too low) and RPBE 3%."}, {"for": ["N_i(+1)", "N_i(+2)", "N_i(+3)", "N_i(0)", "O_i(+1)", "O_i(+2)", "O_i(-2)", "O_i(0)", "F_i(-1)", "F_i(0)"], "about": "Plane-wave PAW DFT in VASP, by finite displacements, in cells of 64 to 224 sites. Each method relaxes the defect itself, on one fixed lattice. A mode counts as local only outside the host's phonon bands, so a defect with none may still vibrate faster than one whose mode lies in a gap between them. Another method's value is for the mode that is highest in r²SCAN, though it may not be that method's own highest. It's r²SCAN's value times their ratio, which may be from a smaller cell or fewer k-points. A small v is a vacancy. For modes of heavier atoms, r²SCAN passed a check against 45 measured lines in semiconductors, with none in an oxide. It found no mode for one. Its harmonic values of the rest were 2.0% off on average and 9% at worst, and its changes between defects in one host were 8% off, with the right sign in 269 of the 270 that were over 3%. HSE06 was about 2% off, and PBEsol and RPBE 3 to 4% too low."}], "members": [{"member": "H_i(+1)", "note": "In r²SCAN it lies 424% above the host's phonon bands. The light atom with the largest share is H (94%), which is nearest to O at 0.99 Å.", "r²SCAN": 3292.0, "HSE06": 3379.0, "PBEsol": 3012.0, "RPBE": 3165.0}, {"member": "N_i(+1)", "note": "In r²SCAN it lies 132% above the host's phonon bands. The light atom with the largest share is N (53%), which is nearest to O at 1.25 Å and In at 2.24 Å.", "r²SCAN": 1458.0, "HSE06": 1577.0, "PBEsol": 1422.0, "RPBE": 1402.0}, {"member": "N_i(+2)", "note": "In r²SCAN it lies 82% above the host's phonon bands. The light atom with the largest share is N (63%), which is nearest to O at 1.34 Å and O at 1.36 Å.", "r²SCAN": 1141.0, "HSE06": 1218.0, "PBEsol": 1120.0, "RPBE": 1104.0}, {"member": "N_i(+3)", "note": "In r²SCAN it lies 98% above the host's phonon bands. The light atom with the largest share is N (54%), which is nearest to O at 1.27 Å and O at 1.27 Å.", "r²SCAN": 1246.0, "HSE06": 1385.0, "PBEsol": 1222.0, "RPBE": 1189.0}, {"member": "N_i(0)", "note": "In r²SCAN it lies 84% above the host's phonon bands. The light atom with the largest share is N (50%), which is nearest to O at 1.35 Å and In at 2.13 Å.", "r²SCAN": 1158.0, "HSE06": 1255.0, "PBEsol": 1155.0, "RPBE": 1130.0}, {"member": "O_i(+1)", "note": "In r²SCAN it lies 66% above the host's phonon bands. The light atom with the largest share is O (50%), which is nearest to O at 1.36 Å and In at 2.18 Å.", "r²SCAN": 1045.0, "HSE06": 1282.0, "PBEsol": 1000.0, "RPBE": 973.0}, {"member": "O_i(+2)", "note": "In r²SCAN it lies 44% above the host's phonon bands. The light atom with the largest share is O (59%), which is nearest to O at 1.44 Å and O at 1.46 Å.", "r²SCAN": 904.0, "HSE06": 1005.0, "PBEsol": 886.0, "RPBE": 863.0}, {"member": "O_i(-2)", "note": "In r²SCAN it lies 9% above the host's phonon bands. The light atom with the largest share is O (17%), which is nearest to In at 2.14 Å and In at 2.14 Å.", "r²SCAN": 684.0, "HSE06": 683.0, "PBEsol": 659.0, "RPBE": 673.0}, {"member": "O_i(0)", "note": "In r²SCAN it lies 46% above the host's phonon bands. The light atom with the largest share is O (48%), which is nearest to O at 1.49 Å and In at 2.08 Å.", "r²SCAN": 917.0, "HSE06": 1005.0, "PBEsol": 908.0, "RPBE": 882.0}, {"member": "F_i(-1)", "note": "In r²SCAN it lies 4% above the host's phonon bands, but so near them that the longest longitudinal optical waves, which the cell lacks, may reach it. It's mostly a motion of the atoms about the light ones. It probably has at least one mode outside the host's bands that wasn't calculated, and so isn't listed.", "r²SCAN": 653.0, "HSE06": 653.0, "PBEsol": 631.0, "RPBE": 649.0}, {"member": "F_i(0)", "note": "In r²SCAN it lies 7% above the host's phonon bands. It's mostly a motion of the atoms about the light ones.", "r²SCAN": 671.0, "HSE06": 670.0, "RPBE": 664.0}], "agreement": {"margin": 10.0, "all methods": {"on_each_member's_sign": {"agree": 11, "disagree": 0}, "on_each_pair's_order": {"agree": 51, "disagree": 2, "too_close_to_tell": 2}}, "HSE06 against r²SCAN": {"on_each_member's_sign": {"agree": 11, "disagree": 0}, "on_each_pair's_order": {"agree": 52, "disagree": 2, "too_close_to_tell": 1}, "mean_difference": 85.7, "mean_absolute_difference_as_percent_of_the_mean_size": 7.2, "mean_absolute_difference_in_changes_between_members_as_percent_of_their_mean_size": 11.5}, "RPBE against r²SCAN": {"on_each_member's_sign": {"agree": 11, "disagree": 0}, "on_each_pair's_order": {"agree": 54, "disagree": 0, "too_close_to_tell": 1}, "mean_difference": -43.2, "mean_absolute_difference_as_percent_of_the_mean_size": 3.6, "mean_absolute_difference_in_changes_between_members_as_percent_of_their_mean_size": 5.7}, "PBEsol against r²SCAN": {"on_each_member's_sign": {"agree": 10, "disagree": 0}, "on_each_pair's_order": {"agree": 45, "disagree": 0}, "mean_difference": -48.3, "mean_absolute_difference_as_percent_of_the_mean_size": 3.9, "mean_absolute_difference_in_changes_between_members_as_percent_of_their_mean_size": 9.0}}}]}